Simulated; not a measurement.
{"formula": "Ba2VO2F5", "space_group": "P-1", "property": "orbital make-up of the electronic states", "method": {"name": "r²SCAN, with Löwdin's projections of the states", "program": "our DFT code", "known_error": "In our tests on 61 crystals, our DFT code and VASP agreed within 0.05 eV on a centre and 1 point on a share nine times in ten, but another choice of orbitals often changes a share by 10 to 60% of itself, and typically moves a centre by 0.1 eV, or by 0.3 for an early metal's d and 0.7 for a metal's p."}, "notes": ["Our DFT code projects the states on free atoms' orbitals, made orthogonal by Löwdin's method, and our own script averages over energy, so counts and shares are approximate.", "A shell's centre is the mean energy of the middle 80% of its filled states, over all its element's atoms, and its marks are the means around their 10% and 90% points. Its count includes its share of the bonds, so a formally empty shell has one too.", "What a shell has below the lowest energy that is counted, as in the 2s bands of N, O and F, is left out, so its count can be short.", "Energies are from the valence-band top, and states are counted down to −12 eV, or −17 for Ba 5p. A shell may have gaps between its marks, so its centre is a mean and needn't be a level. Weight in a distant band can pull a mark far out, and the centre too.", "The shares of the highest filled and the lowest empty state are means over any states that are degenerate with them. Those within 0.3 eV can differ, since a flatter band nearby can outweigh that state.", "The rest of the states lies in shells that aren't named, such as most elements' outer s, or in no orbital, as between the atoms. Most metals' empty p shells aren't projected on, so their neighbours' counts and shares take in part of that weight.", "The empty d shell of Ba is projected on for the shares, and not for the counts.", "The d shell of Ba is wide enough to take in part of the neighbours' states, so its weight in the filled states can be too high.", "These states are calculated without spin–orbit coupling, which would split Ba 5p.", "The remaining notes are on the crystal's structure and ground state.", "In our tests on thirteen oxides of pentavalent V, the gap in r²SCAN was from 13% narrower than the measured one to 30% wider, and more often wider."], "values": {"filled_shells": {"Ba 5p": {"electrons_per_atom": 5.9, "centre_eV": -9.05, "lower_mark_eV": -9.3, "upper_mark_eV": -7.7}, "V 3d": {"electrons_per_atom": 2.8, "centre_eV": -2.91, "lower_mark_eV": -4.0, "upper_mark_eV": -1.0}, "O 2p": {"electrons_per_atom": 4.7, "centre_eV": -1.45, "lower_mark_eV": -3.1, "upper_mark_eV": -0.1}, "F 2p": {"electrons_per_atom": 5.7, "centre_eV": -2.06, "lower_mark_eV": -3.9, "upper_mark_eV": -0.8}}, "shares_within_0.3_eV_of_the_valence_band_top_percent": {"O 2p": 87, "F 2p": 8, "Ba 5d": 2, "V 3d": 1, "the rest": 2}, "shares_within_0.3_eV_of_the_conduction_band_bottom_percent": {"V 3d": 73, "O 2p": 15, "F 2p": 7, "Ba 5d": 2, "the rest": 2}, "shares_of_the_highest_filled_state_percent": {"O 2p": 86, "F 2p": 10, "Ba 5d": 1, "the rest": 3}, "shares_of_the_lowest_empty_state_percent": {"V 3d": 74, "O 2p": 14, "F 2p": 7, "Ba 5d": 3, "the rest": 2}}, "structure": {"cell": {"a": 5.795, "b": 7.632, "c": 8.71, "alpha": 102.15, "beta": 108.24, "gamma": 110.48}, "sites": [["Ba", "2i", 0.0319, 0.2392, 0.3918], ["Ba", "2i", 0.2757, 0.7771, 0.2295], ["V", "2i", 0.3956, 0.3067, 0.0931], ["O", "2i", 0.0908, 0.2559, 0.0853], ["O", "2i", 0.4941, 0.1649, 0.1848], ["F", "2i", 0.175, 0.6044, 0.4291], ["F", "2i", 0.2562, 0.0159, 0.4925], ["F", "2i", 0.2674, 0.1506, 0.8584], ["F", "2i", 0.2933, 0.5371, 0.9526], ["F", "2i", 0.4393, 0.4556, 0.7142]], "relaxed_in": "r²SCAN", "starting_structure": "a guess, made by putting other elements into another crystal's structure, and relaxing or resizing it with learned potentials"}, "ground_state": {"method": "r²SCAN", "program": "our DFT code", "energy_above_hull_meV_per_atom": 0, "magnetic_order": "none"}, "notes_on_the_results": {"notes": ["The highest energy at which Ba 5p holds most of the states is −8.62 eV, and the next band begins 4.35 eV above that."]}, "run_times": {"this_property": ["Our DFT code, r²SCAN single point with density of states, 2 runs (20 atoms, 80 k-points, 693-point k-mesh for the density of states): 63 to 96 s each on 16 vCPUs (AMD EPYC).", "Of these, the runs added for the analysis of the shells (methods run: r²SCAN) used 17 vCPU-minutes.", "Of these, the runs added for the analysis of the band edges (methods run: r²SCAN) used 26 vCPU-minutes.", "A calculation may also rest on runs that weren't added for it."]}}